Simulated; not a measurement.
{"series": "Adsorption of ethyl compounds, EtX, on bare GaN(10-10)", "what_changes": "the head group X", "about": "These values are gathered from the members' own records, and the series may have further members that aren't given here. A pair of members is compared in the methods that have both. The methods disagree on it if two put it in opposite orders, each by more than any stated margin, and it's otherwise too close to tell if one is within that margin. Signs are counted likewise. A percentage is null where the mean size is within the margin. Agreement between methods doesn't show that they're right.", "quantities": [{"quantity": "adsorption energy, in eV", "methods_and_checks": ["Plane-wave PAW DFT, with one adsorbate in a periodic slab's cell. A learned potential proposed the poses, r²SCAN+rVV10 relaxed the best, and the other functionals took its lowest structure, which they relaxed again on metals and left as it was elsewhere, so another form may be lower in them. Each value is for the lowest structure found in which the adsorbate stays whole, counted from the clean slab and the free adsorbate, and is negative for binding. A member that reacted in every start, or in effect in its lowest structure, is missing. Reactions weren't searched for and no barrier was calculated, so a member with no remark on a lower product may be only metastable too. Members can also differ in their cell, as each one's coverage shows, and unlike surfaces in their slab's thickness and in how fully they're ended."], "members": [{"member": "C2H6", "note": "1.0 per nm²; no bond to the surface; its class is unchecked against measurements", "r²SCAN+rVV10": -0.42, "rev-vdW-DF2": -0.31, "RPBE-D3": -0.33, "HSE06-D3": -0.45, "ωB97M-V": -0.44}, {"member": "EtOH", "note": "1.0 per nm²; H partly bonded to the surface's Ga at 1.97 Å, hydrogen-bonded; the search also met a lower product of a reaction, at -2.56 eV in r²SCAN+rVV10; its class is unchecked against measurements; its own record has a doubt. ", "r²SCAN+rVV10": -0.78, "rev-vdW-DF2": -0.67, "RPBE-D3": -0.68, "HSE06-D3": -0.78, "ωB97M-V": -0.67}, {"member": "EtSH", "note": "1.0 per nm²; S bonded to the surface's Ga at 2.46 Å; the search also met a lower product of a reaction, at -2.85 eV in r²SCAN+rVV10; its class is unchecked against measurements", "r²SCAN+rVV10": -1.31, "rev-vdW-DF2": -1.17, "RPBE-D3": -1.18, "HSE06-D3": -1.37, "ωB97M-V": -1.28}], "agreement": {"margin": 0.05, "all methods": {"on_each_member's_sign": {"agree": 3, "disagree": 0}, "on_each_pair's_order": {"agree": 3, "disagree": 0}}, "rev-vdW-DF2 against r²SCAN+rVV10": {"on_each_member's_sign": {"agree": 3, "disagree": 0}, "on_each_pair's_order": {"agree": 3, "disagree": 0}, "mean_difference": 0.12, "mean_absolute_difference_as_percent_of_the_mean_size": 14.3, "mean_absolute_difference_in_changes_between_members_as_percent_of_their_mean_size": 3.4}, "RPBE-D3 against r²SCAN+rVV10": {"on_each_member's_sign": {"agree": 3, "disagree": 0}, "on_each_pair's_order": {"agree": 3, "disagree": 0}, "mean_difference": 0.107, "mean_absolute_difference_as_percent_of_the_mean_size": 12.7, "mean_absolute_difference_in_changes_between_members_as_percent_of_their_mean_size": 4.5}, "HSE06-D3 against r²SCAN+rVV10": {"on_each_member's_sign": {"agree": 3, "disagree": 0}, "on_each_pair's_order": {"agree": 3, "disagree": 0}, "mean_difference": -0.03, "mean_absolute_difference_as_percent_of_the_mean_size": 3.6, "mean_absolute_difference_in_changes_between_members_as_percent_of_their_mean_size": 6.7}, "ωB97M-V against r²SCAN+rVV10": {"on_each_member's_sign": {"agree": 3, "disagree": 0}, "on_each_pair's_order": {"agree": 3, "disagree": 0}, "mean_difference": 0.04, "mean_absolute_difference_as_percent_of_the_mean_size": 6.4, "mean_absolute_difference_in_changes_between_members_as_percent_of_their_mean_size": 14.6}}}]}